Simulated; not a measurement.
{"material": "Fm-3m Rb₂O(110) on P-4m2 Ga₂AsP(100) [zincblende (110)]", "family": "junctions of semiconductors and insulators", "design": {"substrate": "Ga2AsP", "film": "Rb2O", "fit": 1}, "method": "One abrupt interface between two stoichiometric slabs in vacuum, at 0 K, with the film strained to the substrate. Indices are on the axes of each space group's standard setting. Each crystal was relaxed beforehand in r²SCAN+rVV10 in VASP. The learned potential PET-MAD ranked its faces and endings, and with D3 chose the arrangement, and but for magnetic metals and some other magnets set the film's thinning and inner displacements and each slab's far face, which DFT holds as they are. r²SCAN+rVV10 in our DFT code (PAW, 480 eV, dipole correction) relaxed up to 6 Å on each side of the interface, and the same atoms of each slab alone, for up to three pairs of endings. The values are those of the pair with the highest work of separation less the cost of its two cuts, which is the potential's less what the bare slabs gain in DFT. Band edges are those of the unstrained bulk crystals in HSE06, plus any spin–orbit shift from r²SCAN in VASP, lined up by the atoms' potentials in each slab's middle, and followed to the interface along any field there.", "check_against_measurements": {"summary": "The valence offsets were compared with published measurements on 103 pairs, whatever face was measured, and the conduction offsets on 40, many of them derived from measured gaps. They were 0.91 and 0.93 eV off (root mean square). Half of the valence offsets were within 0.38 eV, but 19 missed by over 1 eV, and the worst by 3.9 eV. Sorted afterwards, those with a face that is said to be made neutral by a partly filled plane, or with a warning of a field, did no better than predicting no change, and those with a gap of over 6 eV were about 1.2 eV off. The work and the dipole are unchecked. About a fifth of the library was added after this comparison: most of its magnets, ordered alloys and semimetals, every crystal of over 24 atoms, and those with Pr, Nd or a noble gas.", "properties": {"valence offset": {"bar": "missed, with a mean error in a change of 0.92 eV, against a bar of 0.35 and 1.76 for predicting no change", "least_change_taken_as_resolved": "0.95 eV"}, "conduction offset": {"bar": "missed, with a mean error in a change of 0.70 eV, against a bar of 0.35 and 1.42 for predicting no change", "least_change_taken_as_resolved": "0.95 eV"}}}, "known_limit": "Our DFT code often warns that a k-mesh, which is shifted off Γ, lacks the crystal's symmetry. For 107 bulk crystals with that warning, the HSE06 gaps were within 0.1 eV of VASP's. Its effect on the slabs is untested.", "warnings": ["Under this face, Ga₂AsP's ordered cell has planes with unlike shares of As and P, where a random alloy's are alike. So its bare levels and the values belong to this ordering and ending, and needn't be the alloy's.", "Ga₂AsP is a small ordered cell, which stands for a crystal whose mixed atoms are usually disordered. Its gap and band edges may differ from a random one's by a few tenths of an eV.", "Nothing tests how far the two crystals would react in time, or whether this interface could be grown. Other faces, endings or oxygen contents can give very different values."], "caution": "Some of these results are doubtful; see the notes after them.", "substrate": {"formula": "Ga2AsP", "space_group": "P-4m2", "lattice_lengths_A": [3.912, 3.912, 5.561], "face": "(100)", "cells_in_the_ending": 1, "outer_planes_before_relaxing": "GaP, GaAs at 2.0 Å", "on_the_relaxed_bare_face": "each element's outermost atom lies at a depth of 0.0 Å for P, 0.5 Å for Ga and 2.1 Å for As", "hse06_gap_eV": 1.76, "r2scan_rvv10_gap_without_spin_orbit_coupling_eV": 1.45, "spin_orbit_coupling_included": true, "bare_ionisation_energy_eV": 5.4, "bare_electron_affinity_eV": 3.64}, "film": {"formula": "Rb2O", "space_group": "Fm-3m", "lattice_lengths_A": [6.706, 6.706, 6.706], "face": "(110)", "cells_in_the_ending": 1, "outer_planes_before_relaxing": "Rb₂O, Rb₂O at 2.4 Å", "on_the_relaxed_bare_face": "each element's outermost atom lies at a depth of 0.0 Å for Rb and 0.3 Å for O", "note": "The lattice lengths are the unstrained crystal's, and the bare levels the strained film's.", "hse06_gap_eV": 2.75, "r2scan_rvv10_gap_without_spin_orbit_coupling_eV": 1.77, "spin_orbit_coupling_included": true, "bare_ionisation_energy_eV": 3.12, "bare_electron_affinity_eV": 0.37}, "fit": "2 cells of Rb₂O(110) on 3 of Ga₂AsP(100), with [001] along [011], in 65.3 Å² and 120 atoms; the film is strained by +1.6% and +1.1% in the plane and −1.1% along its normal", "values": {"valence_offset_eV": 0.43, "conduction_offset_eV": 1.41, "work_of_separation_J_per_m2": 0.97, "shortest_distance_across_A": 1.79, "interface_dipole_eV": -1.85, "alignment": "staggered (type II), with the lower conduction edge in Ga₂AsP and the higher valence edge in Rb₂O"}, "standard_errors": {}, "definitions": {"valence_offset_eV": "The film's valence edge less the substrate's.", "conduction_offset_eV": "The film's conduction edge less the substrate's.", "work_of_separation_J_per_m2": "The energy to part the interface into two relaxed slabs, with the film still strained.", "shortest_distance_across_A": "The shortest distance between an atom of the substrate and one of the film.", "interface_dipole_eV": "How far joining raises the film's levels against the substrate's, from where a common vacuum level puts them."}, "search": ["the learned potential PET-MAD, with D3's dispersion, relaxed 32 placings of 2 pairs of endings, and has a work of separation of 1.07 J/m² for this one", "Ga₂AsP ends, before relaxing and in one cell of its face, in GaP, GaAs at 2.0 Å", "Rb₂O ends, before relaxing and in one cell of its face, in Rb₂O, Rb₂O at 2.4 Å", "Ga₂AsP's indices are on its ordered cell's axes, and its (100) is the (110) face of its parent zincblende"], "other_endings": ["in the same DFT with Ga₂AsP ending in GaAs, GaP at 2.0 Å, which ranks 0.10 J/m² behind: valence offset +0.36 eV, conduction offset +1.34 eV, dipole −1.91 eV and work of separation 0.87 J/m², with a bare ionisation energy of 5.38 eV for Ga₂AsP and O–Ga nearest across (its joined cell's furthest atom, of Rb, moved 2.81 Å; less sure, for a rearranged joined cell and the start of a reaction or of mixing)"], "bonding": "shortest distance across 1.79 Å (O–Ga, the film's atom first); contacts within 1.17 times their covalent radii and 0.7 Å of both atoms' shortest: O–Ga 1.5 per nm² at 1.79 Å, Rb–P 9.2 per nm² at 3.24–3.59 Å, Rb–Ga 6.1 per nm² at 3.33–3.89 Å", "structure": {"cell_A": [[3.912, 5.561, 0.0], [-7.824, 5.561, 0.0], [0.0, 0.0, 56.0]], "symbols": "Ga As Ga P Ga As Ga P Ga As Ga P Ga As Ga P Ga As Ga P Ga As Ga P Ga As Ga P Ga As Ga P Ga As Ga P Ga As Ga P Ga As Ga P Ga As Ga P Ga As Ga P Ga As Ga P Ga As Ga P Ga As Ga P Ga As Ga P Ga As Ga P Rb Rb O Rb Rb O Rb Rb O Rb Rb O Rb Rb O Rb Rb O Rb Rb O Rb Rb O Rb Rb O Rb Rb O Rb Rb O Rb Rb O Rb Rb O Rb Rb O Rb Rb O Rb Rb O", "substrate_atoms": 72, "positions_from_the_learned_potential_A": [[-5.87, 4.55, 8.07], [-3.91, 5.73, 7.33], [-3.91, 7.0, 9.45], [-1.95, 8.34, 9.6], [-1.95, 9.71, 11.55], [-3.91, 5.6, 11.49], [-3.91, 7.0, 13.48], [-1.96, 8.34, 13.48], [-1.96, 9.68, 15.43], [-3.91, 5.56, 15.43], [-3.91, 7.0, 17.39], [-1.96, 8.34, 17.39], [-1.96, 9.68, 19.34], [-3.91, 5.56, 19.34], [-3.91, 7.0, 21.3], [-1.96, 8.34, 21.3], [-1.96, 9.68, 23.26], [-3.91, 5.56, 23.26], [-3.9, 6.95, 25.29], [-1.97, 8.35, 25.22], [-1.9, 9.66, 27.2], [-3.93, 5.63, 27.37], [-3.97, 7.07, 29.49], [-1.98, 8.47, 29.24], [1.96, 4.55, 8.07], [0.0, 0.17, 7.33], [0.01, 1.43, 9.45], [-5.86, 8.34, 9.6], [1.96, 4.15, 11.55], [0.0, 0.04, 11.49], [0.0, 1.44, 13.48], [-5.87, 8.34, 13.48], [1.96, 4.12, 15.43], [0.0, 0.0, 15.43], [0.0, 1.44, 17.39], [-5.87, 8.34, 17.39], [1.96, 4.12, 19.34], [0.0, 0.0, 19.34], [0.0, 1.44, 21.3], [-5.87, 8.34, 21.3], [1.96, 4.12, 23.26], [0.0, 0.0, 23.26], [-0.01, 1.45, 25.18], [-5.86, 8.31, 25.17], [1.96, 4.08, 27.1], [-3.9, 11.05, 27.12], [0.01, 1.8, 28.56], [1.91, 2.92, 29.11], [-1.96, 4.55, 8.07], [0.0, 5.73, 7.33], [0.01, 7.0, 9.45], [-1.95, 2.78, 9.6], [-1.95, 4.15, 11.55], [0.0, 5.6, 11.49], [0.0, 7.0, 13.48], [-1.96, 2.78, 13.48], [-1.96, 4.12, 15.43], [0.0, 5.56, 15.43], [0.0, 7.0, 17.39], [-1.96, 2.78, 17.39], [-1.96, 4.12, 19.34], [0.0, 5.56, 19.34], [0.0, 7.0, 21.3], [-1.96, 2.78, 21.3], [-1.96, 4.12, 23.26], [0.0, 5.56, 23.26], [-0.02, 7.02, 25.17], [-1.97, 2.8, 25.23], [-2.03, 4.16, 27.19], [-0.01, 5.53, 27.13], [-0.04, 7.42, 28.57], [-1.96, 2.81, 29.24], [-4.42, 6.64, 48.67], [-2.36, 9.56, 48.67], [0.5, 1.14, 48.3], [3.43, 5.29, 46.2], [1.5, 2.55, 46.2], [-3.4, 8.09, 46.38], [-4.38, 6.7, 43.85], [-2.42, 9.48, 43.85], [0.51, 1.14, 43.85], [3.44, 5.31, 41.51], [1.49, 2.53, 41.51], [-3.4, 8.09, 41.51], [-4.38, 6.7, 39.16], [-2.42, 9.48, 39.16], [0.51, 1.14, 39.16], [3.44, 5.31, 36.81], [1.49, 2.53, 36.81], [-3.4, 8.09, 36.81], [-4.25, 6.58, 34.26], [-2.51, 9.53, 34.48], [0.66, 1.03, 34.58], [2.99, 5.22, 31.16], [1.26, 2.23, 32.19], [-3.98, 6.49, 31.19], [-0.51, 3.86, 48.67], [1.55, 6.78, 48.67], [-3.41, 3.92, 48.3], [-0.48, 8.07, 46.2], [-2.41, 5.33, 46.2], [0.51, 5.31, 46.38], [-0.47, 3.92, 43.85], [1.49, 6.7, 43.85], [-3.4, 3.92, 43.85], [-0.47, 8.09, 41.51], [-2.42, 5.31, 41.51], [0.51, 5.31, 41.51], [-0.47, 3.92, 39.16], [1.49, 6.7, 39.16], [-3.4, 3.92, 39.16], [-0.47, 8.09, 36.81], [-2.42, 5.31, 36.81], [0.51, 5.31, 36.81], [-0.54, 3.91, 34.53], [1.54, 6.67, 34.39], [-3.59, 3.98, 34.59], [-1.08, 5.52, 31.03], [-3.98, 3.85, 31.86], [0.9, 4.89, 32.55]], "relaxed_positions_A": [[-5.87, 4.55, 8.07], [-3.91, 5.73, 7.33], [-3.91, 7.0, 9.45], [-1.95, 8.34, 9.6], [-1.95, 9.71, 11.55], [-3.91, 5.6, 11.49], [-3.91, 7.0, 13.48], [-1.96, 8.34, 13.48], [-1.96, 9.68, 15.43], [-3.91, 5.56, 15.43], [-3.91, 7.0, 17.39], [-1.96, 8.34, 17.39], [-1.96, 9.68, 19.34], [-3.91, 5.56, 19.34], [-3.91, 7.0, 21.3], [-1.96, 8.34, 21.3], [-1.96, 9.68, 23.26], [-3.91, 5.56, 23.26], [-3.9, 6.96, 25.28], [-1.97, 8.36, 25.22], [-1.9, 9.67, 27.21], [-3.94, 5.64, 27.35], [-3.96, 7.09, 29.46], [-1.98, 8.49, 29.24], [1.96, 4.55, 8.07], [0.0, 0.17, 7.33], [0.01, 1.43, 9.45], [-5.86, 8.34, 9.6], [1.96, 4.15, 11.55], [0.0, 0.04, 11.49], [0.0, 1.44, 13.48], [-5.87, 8.34, 13.48], [1.96, 4.12, 15.43], [0.0, 0.0, 15.43], [0.0, 1.44, 17.39], [-5.87, 8.34, 17.39], [1.96, 4.12, 19.34], [0.0, 0.0, 19.34], [0.0, 1.44, 21.3], [-5.87, 8.34, 21.3], [1.96, 4.12, 23.26], [0.0, 0.0, 23.26], [-0.01, 1.45, 25.19], [-5.86, 8.32, 25.17], [1.96, 4.09, 27.12], [-3.9, 11.06, 27.12], [0.02, 1.81, 28.58], [1.92, 2.93, 29.12], [-1.96, 4.55, 8.07], [0.0, 5.73, 7.33], [0.01, 7.0, 9.45], [-1.95, 2.78, 9.6], [-1.95, 4.15, 11.55], [0.0, 5.6, 11.49], [0.0, 7.0, 13.48], [-1.96, 2.78, 13.48], [-1.96, 4.12, 15.43], [0.0, 5.56, 15.43], [0.0, 7.0, 17.39], [-1.96, 2.78, 17.39], [-1.96, 4.12, 19.34], [0.0, 5.56, 19.34], [0.0, 7.0, 21.3], [-1.96, 2.78, 21.3], [-1.96, 4.12, 23.26], [0.0, 5.56, 23.26], [-0.02, 7.02, 25.18], [-1.97, 2.8, 25.22], [-2.03, 4.17, 27.18], [-0.01, 5.53, 27.14], [-0.05, 7.43, 28.59], [-1.95, 2.85, 29.21], [-4.42, 6.59, 48.67], [-2.36, 9.51, 48.67], [0.51, 1.09, 48.3], [3.43, 5.24, 46.2], [1.5, 2.5, 46.2], [-3.4, 8.04, 46.38], [-4.38, 6.66, 43.85], [-2.42, 9.44, 43.85], [0.51, 1.09, 43.85], [3.44, 5.27, 41.51], [1.49, 2.49, 41.51], [-3.4, 8.05, 41.51], [-4.38, 6.66, 39.16], [-2.42, 9.44, 39.16], [0.51, 1.09, 39.16], [3.44, 5.27, 36.82], [1.49, 2.49, 36.82], [-3.4, 8.05, 36.82], [-4.27, 6.55, 34.34], [-2.5, 9.48, 34.5], [0.66, 0.98, 34.55], [3.01, 5.25, 31.26], [1.32, 2.23, 32.23], [-3.96, 6.48, 31.14], [-0.51, 3.81, 48.67], [1.55, 6.73, 48.67], [-3.41, 3.87, 48.3], [-0.48, 8.02, 46.2], [-2.41, 5.28, 46.2], [0.51, 5.26, 46.38], [-0.47, 3.88, 43.85], [1.49, 6.66, 43.85], [-3.4, 3.88, 43.85], [-0.47, 8.05, 41.51], [-2.42, 5.27, 41.51], [0.51, 5.27, 41.51], [-0.47, 3.88, 39.16], [1.49, 6.66, 39.16], [-3.4, 3.88, 39.16], [-0.47, 8.05, 36.82], [-2.42, 5.27, 36.82], [0.51, 5.27, 36.82], [-0.53, 3.86, 34.57], [1.55, 6.63, 34.45], [-3.56, 3.94, 34.56], [-1.11, 5.56, 31.13], [-3.99, 3.88, 31.89], [0.91, 4.87, 32.57]], "largest_force_eV_per_A": 0.015}, "notes_on_the_results": {"warnings": ["The slab of Rb₂O carries a field, by which its levels are put 0.13 eV higher at the interface than in its middle. The values are less sure for that.", "The joined cell has rearranged, moving an atom of Rb in Rb₂O by 2.8 Å, and another search could end elsewhere.", "The crystals have begun to react or mix, and the values include that. These atoms have lost at least half of their shortest bonds to their own crystal, and are bonded to the other: 1 Rb of Rb₂O (from O to P)."]}, "run_times": ["structure search with the learned potential PET-MAD and D3 (120 atoms): 274 s on 16 vCPUs (AMD EPYC).", "r²SCAN+rVV10 potentials and edges of a bulk crystal in our DFT code, 2 runs (3 to 4 atoms): 7 to 9 s each on 16 vCPUs (Intel Xeon).", "HSE06 band edges of a bulk crystal in our DFT code, 2 runs (3 to 4 atoms): 5 to 6 s each on 16 vCPUs (AMD EPYC).", "r²SCAN+rVV10 relaxation of a slab in our DFT code, 5 runs (48 to 120 atoms): 60 to 555 s each on 16 vCPUs (AMD EPYC, Intel Xeon).", "r²SCAN+rVV10 single point of a slab in our DFT code, 5 runs (48 to 120 atoms): 28 to 211 s each on 16 vCPUs (AMD EPYC, Intel Xeon)."]}